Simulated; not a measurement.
{"property": "local vibrational modes of a defect", "host": "α-Al₂O₃", "formula": "Al2O3", "defect": "C on a site of O paired with an interstitial H", "symbol": "C_O–H_i", "charge": "-1", "space_group_of_the_host": "R-3c", "series": ["Local modes of an interstitial H paired with another defect, in α-Al₂O₃", "Local modes of C_O–H_i in α-Al₂O₃, by charge", "Local modes of C_O–H_i(-1) across hosts"], "method": "Every value is calculated by DFT, and not measured, in the plane-wave PAW program VASP 6.6.1, and is in the meta-GGA r²SCAN unless it's under another method's name. The cell has 80 sites, on the lattice of r²SCAN in our DFT code, with one mean-value k-point, a cutoff of 500 eV and the PAW files Al, C_GW_new, H_GW and O_GW_new. Its charge has a uniform background, and its forces no correction for that. Each run began with a rough one in PBEsol, from neutral atoms, whose mismatch in charge can set off a BRMIX warning there. The form and spin that it starts from were the lowest at this charge in HSE06, in a search of many sites, shapes and spins in our DFT code, on an earlier build, in which this charge is stable for some Fermi levels. That leaves out states whose carrier spreads into the host's bands. Such a search misses a lower form in about 4% of cases. r²SCAN relaxed that start, and moved each light atom (H#2 and C#1) by ±0.02 Å along three axes. The other force constants began as the perfect supercell's in r²SCAN, with guessed springs for new bonds. Those that a local mode needs were then calculated, by further moves along it, until at least 95% of it lay along calculated moves. That analysis is by our own code. To compare methods, the screened hybrid HSE06 and the GGAs PBEsol and RPBE were each set to relax the defect in that cell, and to move it there along the highest of those modes, up to three (only the highest of a degenerate set), allowing for a small change in their shape. All keep that one lattice. Each method's own would change its values. A stretch's anharmonic levels solve Schrödinger's equation on r²SCAN's curve along that mode alone. That leaves out its coupling to bends, rotation and the neighbours' own motion, which matters most for H between two atoms or in a strong hydrogen bond. There is no dispersion term, spin–orbit coupling, temperature or zero-point expansion of the lattice.", "lab_check": "For modes of H, r²SCAN passed a check against 43 measured lines, mostly stretches, in Si, Ge, III–V and II–VI compounds and oxides. Taking the anharmonic fundamental where one is given, it was 3.3% off on average and 12% at worst, and its changes between defects in one host were 15% off, with the right sign in all 61 that were over 3%. Ten of those stretches have only a harmonic value, which was 5% too high on average. With the same anharmonic shifts, HSE06 was about 4% off (mostly too high), PBEsol 6% (mostly too low) and RPBE 3%. For modes of heavier atoms, r²SCAN passed a check against 45 measured lines in semiconductors, with none in an oxide. It found no mode for one. Its harmonic values of the rest were 2.0% off on average and 9% at worst, and its changes between defects in one host were 8% off, with the right sign in 269 of the 270 that were over 3%. HSE06 was about 2% off, and PBEsol and RPBE 3 to 4% too low. Over both H and heavier atoms, 45 isotope shifts were 4.6% off. Most of the measured lines were read in abstracts, reviews and tables, and no mode in a gap of the host's bands was among them.", "known_error": "In 95 defects in oxides, nitrides and other crystals with wide gaps, a cell of about twice this size changed local modes by 0.5% on average and 2.6% at most, but for one that relaxed otherwise. A 2×2×2 k-mesh changed those of about 120 defects by 0.2% on average and 3% at most. Harder PAW files at 950 eV changed 115 defects' modes by 0.5% on average and 7% at most. Moving every atom changed three defects' by at most 0.2%. A mode near a band's edge can count as local in one cell and not in another, and one can be missed if it's weakly localised, above all in a gap, or if it lies mostly on a displaced neighbour. Under 1,000 cm⁻¹ HSE06's values, which come from its forces, are now and then rough. ", "definitions": "A local mode here lies outside the perfect crystal's phonon bands (over 1% above their top, or in a gap and 2.5% clear of them), and has at least 30% of its kinetic energy on the light atoms and their neighbours. The defect's other atoms may have modes of their own, which are given apart, and only where they were calculated and lie over 2% above the bands. The point group is that of the atoms within about 3 Å of the defect, to 0.05 Å. Modes that it makes degenerate are given as one, at their mean, since the cell's shape and its k-points can split them, and can lower the point group too. Wavenumbers are harmonic unless they're called anharmonic, and are for each element's commonest isotope. Whether a mode shows in infrared absorption or Raman scattering isn't calculated. A light atom's force constants and own wavenumbers are with every other atom held, along its three principal axes, and aren't lines of a spectrum. Its quartiles are those of the wavenumbers among which its kinetic energy along that axis is shared once all atoms move. Inside the host's bands these are rough, since they rest mostly on the perfect crystal's force constants, and are no sharp lines. A small v is a vacancy.", "structure_in_r²SCAN": {"shape": "One C lies on a 4-fold site of O, with 1 H at 1.08 Å and 4 Al at 1.88 to 1.97 Å. One H lies between the sites, with 1 C at 1.08 Å, 2 Al at 1.89 to 2.02 Å and 3 O at 1.95 to 2.25 Å. Those two atoms are 1.08 Å apart.", "point_group": "C1", "atoms_Å": {"C#1": "0.000 0.000 0.000", "H#2": "0.537 -0.604 0.716", "Al#3": "-1.701 -0.075 0.786", "Al#4": "0.719 -1.473 -0.949", "Al#5": "0.760 1.232 -1.314", "Al#6": "0.666 1.335 1.283"}, "largest_force_left_eV/Å": 0.008}, "electrons_in_r²SCAN": {"net_spin_μB": 0, "least_gap_within_one_spin_at_the_k_point_eV": 5.78, "energies_of_other_net_spins_above_it_unrelaxed_eV": {"2 μB": 6.29}}, "top_of_the_host's_phonon_bands_in_r²SCAN": "877 cm⁻¹, from the force constants of a perfect cell of 190 sites. Those lack the long-range field of the longest longitudinal optical waves, which may lie higher, or in a gap. Without that field a gap among the optical bands can also close, and a mode in it then isn't listed.", "local_modes": [{"r²SCAN_wavenumber_cm⁻¹": 3206, "degeneracy": 1, "lies": "266% above the host's phonon bands", "motion": "It mainly stretches C#1–H#2.", "shares_of_its_kinetic_energy": {"H#2": 0.93, "C#1": 0.07}, "moves_for_a_longest_of_1": {"C#1": "-0.04 0.04 -0.05", "H#2": "0.49 -0.54 0.68"}, "changes_of_bonds_with_those_moves": {"C#1–H#2": 1.08, "H#2–Al#4": 0.31}, "direction_of_H#2's_move": "47° from the c axis", "isotopes_in_r²SCAN": [{"change": "D in place of H at H#2", "wavenumber_cm⁻¹": 2344, "shift_cm⁻¹": -861.2, "ratio_of_H's_to_D's": 1.367}, {"change": "¹³C in place of ¹²C at C#1", "wavenumber_cm⁻¹": 3197, "shift_cm⁻¹": -8.2}], "anharmonic_in_r²SCAN": {"fundamental_cm⁻¹": 3101, "change_from_the_harmonic_%": -3.3, "first_overtone_cm⁻¹": 6098, "fundamental_with_D_cm⁻¹": 2288, "ratio_of_H's_to_D's": 1.355, "change_in_C#1–H#2_in_Å_and_energy_in_eV": ["-0.271 2.249", "-0.135 0.419", "0.000 0.000", "0.135 0.254", "0.271 0.813", "0.406 1.490"]}, "by_method_cm⁻¹": {"r²SCAN": 3206, "HSE06": 3211, "PBEsol": 3084, "RPBE": 3136}, "methods'_range_as_%_of_their_mean": 4.0}, {"r²SCAN_wavenumber_cm⁻¹": 1164, "degeneracy": 1, "lies": "33% above the host's phonon bands", "motion": "H#2 moves across its bond to C#1: a bend, or wag.", "shares_of_its_kinetic_energy": {"H#2": 0.94}, "moves_for_a_longest_of_1": {"H#2": "-0.28 0.63 0.72"}, "changes_of_bonds_with_those_moves": {"H#2–Al#4": 0.98}, "direction_of_H#2's_move": "44° from the c axis", "isotopes_in_r²SCAN": [{"change": "D in place of H at H#2", "no_value": "It then mixes with other modes, or no longer counts as local."}], "by_method_cm⁻¹": {"r²SCAN": 1164, "HSE06": 1163, "PBEsol": 1144, "RPBE": 1161}, "methods'_range_as_%_of_their_mean": 1.8}, {"r²SCAN_wavenumber_cm⁻¹": 1028, "degeneracy": 1, "lies": "17% above the host's phonon bands", "motion": "C#1 moves to and fro between Al#3 and Al#4, lengthening one distance as it shortens the other: an asymmetric stretch.", "shares_of_its_kinetic_energy": {"C#1": 0.71, "H#2": 0.13, "Al#3": 0.06, "Al#4": 0.03}, "moves_for_a_longest_of_1": {"C#1": "0.51 -0.06 -0.43", "H#2": "-0.74 -0.67 -0.02", "Al#3": "-0.10 -0.01 0.07", "Al#4": "-0.04 0.05 0.06"}, "changes_of_bonds_with_those_moves": {"H#2–Al#4": -0.33, "C#1–Al#3": 0.76, "C#1–Al#4": -0.53, "C#1–Al#5": -0.49, "C#1–Al#6": 0.17}, "direction_of_C#1's_move": "50° from the c axis", "isotopes_in_r²SCAN": [{"change": "D in place of H at H#2", "wavenumber_cm⁻¹": 1012, "shift_cm⁻¹": -15.4, "ratio_of_H's_to_D's": 1.015}, {"change": "¹³C in place of ¹²C at C#1", "wavenumber_cm⁻¹": 1000, "shift_cm⁻¹": -28.0}], "by_method_cm⁻¹": {"r²SCAN": 1028, "HSE06": 1025, "PBEsol": 1004, "RPBE": 1019}, "methods'_range_as_%_of_their_mean": 2.3}, {"r²SCAN_wavenumber_cm⁻¹": 906, "degeneracy": 1, "lies": "3% above the host's phonon bands, but so near them that the longest longitudinal optical waves, which the cell lacks, may reach it", "motion": "C#1 moves to and fro between Al#4 and Al#6, lengthening one distance as it shortens the other: an asymmetric stretch.", "shares_of_its_kinetic_energy": {"C#1": 0.54, "H#2": 0.12, "Al#4": 0.05}, "moves_for_a_longest_of_1": {"C#1": "-0.12 -0.56 -0.22", "H#2": "0.85 0.53 -0.03", "Al#4": "-0.01 0.11 0.06", "Al#6": "0.04 0.04 0.04"}, "changes_of_bonds_with_those_moves": {"C#1–Al#4": -0.62, "C#1–Al#5": 0.28, "C#1–Al#6": 0.64}, "direction_of_C#1's_move": "69° from the c axis", "isotopes_in_r²SCAN": [{"change": "D in place of H at H#2", "wavenumber_cm⁻¹": 900, "shift_cm⁻¹": -6.3, "ratio_of_H's_to_D's": 1.007}, {"change": "¹³C in place of ¹²C at C#1", "wavenumber_cm⁻¹": 889, "shift_cm⁻¹": -17.3}]}], "light_atoms_in_r²SCAN": [{"atom": "H#2", "neighbours_Å": {"C#1": 1.08, "Al#4": 1.887}, "angle_between_them_°": 74, "principal_axes": [{"axis": "-0.49 0.54 -0.68", "force_constant_eV/Å²": 35.6, "own_wavenumber_cm⁻¹": 3101, "quartiles_cm⁻¹": [3210, 3210, 3210]}, {"axis": "-0.27 0.65 0.71", "force_constant_eV/Å²": 4.84, "own_wavenumber_cm⁻¹": 1142, "quartiles_cm⁻¹": [1160, 1160, 1160]}, {"axis": "0.83 0.54 -0.17", "force_constant_eV/Å²": 2.53, "own_wavenumber_cm⁻¹": 827, "quartiles_cm⁻¹": [800, 800, 870]}], "harmonic_zero_point_energy_saved_by_D_meV": 90}, {"atom": "C#1", "neighbours_Å": {"H#2": 1.08, "Al#3": 1.876, "Al#4": 1.894, "Al#5": 1.955, "Al#6": 1.967}, "principal_axes": [{"axis": "-0.41 0.68 -0.61", "force_constant_eV/Å²": 46.2, "own_wavenumber_cm⁻¹": 1023, "quartiles_cm⁻¹": [490, 680, 790]}, {"axis": "0.74 -0.14 -0.66", "force_constant_eV/Å²": 38.4, "own_wavenumber_cm⁻¹": 933, "quartiles_cm⁻¹": [870, 1030, 1030]}, {"axis": "-0.53 -0.72 -0.45", "force_constant_eV/Å²": 27.4, "own_wavenumber_cm⁻¹": 789, "quartiles_cm⁻¹": [680, 830, 910]}]}], "bonds_by_method_Å": {"C#1–H#2": {"r²SCAN": 1.08, "HSE06": 1.082, "PBEsol": 1.095, "RPBE": 1.087}}, "host_crystal": {"primitive_cell_Å": ["-4.7596 0.0000 0.0000", "2.3798 -4.1219 0.0000", "-2.3798 1.3740 4.3321"], "supercell_matrices": {"80 sites": [[-2, -2, 0], [-2, 0, 0], [0, 0, -2]]}}, "run_times": ["r²SCAN relaxation, force constants and local modes, in VASP, in the small cell (81 atoms): 1,896 s on 16 vCPUs (Intel Xeon).", "HSE06 relaxation and displacements, in VASP, in the small cell (81 atoms): 1,259 s on 16 vCPUs (AMD EPYC).", "PBEsol relaxation and displacements, in VASP, in the small cell (81 atoms): 248 s on 16 vCPUs (AMD EPYC).", "RPBE relaxation and displacements, in VASP, in the small cell (81 atoms): 216 s on 16 vCPUs (AMD EPYC).", "r²SCAN single point at another spin, in VASP, in the small cell (81 atoms): 65 s on 16 vCPUs (Intel Xeon)."]}